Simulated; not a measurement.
{"formula": "Sc7BBr12", "space_group": "R-3", "property": "Bader charges", "method": {"name": "r²SCAN+rVV10, with Bader's analysis of the density", "program": "our DFT code", "known_error": "In our tests on over 100 crystals, our DFT code's and VASP's mean charges of an element differed by 0.01 e in the median, and by about 0.3 e at most, in perchlorates, where our DFT code's match a calculation with all the electrons."}, "notes": ["A Bader charge is not an oxidation state: in a salt it's usually smaller, and in an alloy it also counts how the atoms share the space.", "Our own script averages the atoms' charges, and gives any maximum of the density on a bond between two like atoms of a non-metal or metalloid to those atoms.", "The remaining notes are on the crystal's structure and ground state.", "Without a U, the gap in r²SCAN+rVV10 of a compound with moments on an open d shell can be several times too narrow.", "r²SCAN+rVV10 can choose the wrong magnetic order, or give one to a crystal that really has none."], "structure": {"cell": {"a": 13.68, "c": 9.289}, "sites": [["Sc", "3a", 0, 0, 0], ["Sc", "18f", 0.044, 0.1572, 0.3558], ["B", "3b", 0, 0, 0.5], ["Br", "18f", 0.0229, 0.5867, 0.1628], ["Br", "18f", 0.052, 0.1824, 0.8352]], "relaxed_in": "r²SCAN+rVV10", "starting_structure": "a guess, made by putting other elements into another crystal's structure, and relaxing or resizing it with learned potentials"}, "values": {"mean_charges_e": {"Sc": 1.63, "B": -2.58, "Br": -0.74}, "mean_basin_volumes_Å3": {"Sc": 11.5, "B": 22.5, "Br": 33.2}}, "ground_state": {"method": "r²SCAN+rVV10", "program": "our DFT code", "energy_above_hull_meV_per_atom": 0, "magnetic_order": "antiferromagnetic"}, "run_times": {"this_property": ["Our DFT code, r²SCAN+rVV10 single point with Bader charges (40 atoms, 108 k-points, spin-polarised): 2.7 min on 16 vCPUs (AMD EPYC)."]}}